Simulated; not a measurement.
{"formula": "CaFeRhC2", "space_group": "I-4m2", "property": "altermagnetism and spin splitting", "method": {"name": "r²SCAN", "program": "dft", "known_error": "Its classing of a given order agreed with a second analysis for all 137 antiferromagnets in our tests, so it is as sure as the calculated order and structure."}, "notes": ["In the calculated order, spins are opposed in half of the Fe–Fe pairs at 3.57 Å and in all at 5.05 Å. The real crystal's pattern can be another.", "The remaining notes are on the crystal's structure and ground state.", "r²SCAN can give a metal moments that are too large, or that the real one lacks, and can choose the wrong order."], "caution": "The crystal's structure or ground state is in some doubt; see the notes after the results.", "structure": {"cell": {"a": 3.569, "c": 10.209}, "sites": [["Ca", "2a", 0, 0, 0], ["Fe", "2c", 0, 0.5, 0.25], ["Rh", "2d", 0, 0.5, 0.75], ["C", "4e", 0, 0, 0.3407]], "relaxed_in": "r²SCAN", "starting_structure": "a guess, made by putting other elements into a known structure and scaling its cell"}, "values": {"is_altermagnet": false, "largest_spin_moment_within_a_sphere_μB": 1.23}, "ground_state": {"method": "r²SCAN", "program": "dft", "energy_above_hull_meV_per_atom": 361, "magnetic_order": "antiferromagnetic"}, "notes_on_the_results": {"notes": ["It isn't an altermagnet, since a translation takes one spin's atoms to the other's, which makes the two spins' bands the same at every k-point. None of the orders that were searched is one.", "The remaining notes are on the crystal's structure and ground state.", "In its magnetic order, a distortion strains the crystal by up to 1.6% and shifts atoms by up to 0.08 Å, which is averaged out in the structure that is given."]}}